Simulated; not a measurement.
{"series": "The cleavage of rutile-type TiO2", "what_changes": "the plane", "about": "These values are gathered from the members' own records, and the series may have further members that aren't given here. A pair of members is compared in the methods that have both. The methods disagree on it if two put it in opposite orders, each by more than any stated margin, and it's otherwise too close to tell if one is within that margin. Signs are counted likewise. A percentage is null where the mean size is within the margin. Agreement between methods doesn't show that they're right.", "quantities": [{"quantity": "the lowest relaxed work of separation, in J/m²", "methods_and_checks": ["The work of separation is the energy to part the crystal at a cut, per unit area, and so is the sum of the two new faces' energies. The rigid one moves the two sides apart with no atom relaxed, and the traction is its slope with the opening. r²SCAN relaxed a member in VASP 6.6.1 (a patched build), and any other functional is a single point on its structures, strained to its own lattice but for HSE06 and r²SCAN+rVV10. On the cases calculated so far, the main method missed its check against published measurements, most of them taken from abstracts or at second hand: Griffith's toughness was off by 31% (0.18 MPa√m) at the median of 37 measured planes of brittle crystals, and too low in 25, and the order was right in 92% of the pairs whose measurements differ by over 30%. The plane of lowest toughness was one that is seen to cleave most readily in 36 of 47 crystals."], "members": [{"member": "(1 0 0)", "r2SCAN": 1.856, "PBEsol": 1.641, "r2SCAN+rVV10": 2.34, "HSE06": 1.533}, {"member": "(1 1 0)", "note": "The clean slab's relaxation reaches its held middle, whose bonds changed by up to 5.4% and whose forces reach 0.7 eV/Å. So a thicker slab may give a lower work.", "r2SCAN": 1.572, "PBEsol": 1.389, "r2SCAN+rVV10": 2.02, "HSE06": 1.324}, {"member": "(0 0 1)", "note": "The narrow slab's relaxation reaches its held middle, whose bonds changed by up to 3.1% and whose forces reach 1.7 eV/Å. So a thicker slab may give a lower work. The wider slab's relaxation reaches its held middle, whose bonds changed by up to 2.3% and whose forces reach 0.9 eV/Å. So a thicker slab may give a lower work.", "r2SCAN": 2.98, "PBEsol": 2.73, "r2SCAN+rVV10": 3.45, "HSE06": 2.74}, {"member": "(1 0 1)", "note": "The wider slab's relaxation reaches its held middle, whose bonds changed by up to 2.2% and whose forces reach 0.7 eV/Å. So a thicker slab may give a lower work. HSE06 gave no result in the wider cell. Its run crashed, or ran out of time or memory.", "r2SCAN": 1.612, "PBEsol": 1.319, "r2SCAN+rVV10": 2.09}, {"member": "(1 1 1)", "note": "The narrow slab's relaxation reaches its held middle, whose bonds changed by up to 5.0% and whose forces reach 1.2 eV/Å. So a thicker slab may give a lower work. Even in the plane's own cell, the clean faces are a reconstruction that the search found, and which may need heat to form. Relaxed as they were cut, their work without spin is 0.30 J/m², or 12%, higher. The cut's two faces differ, and charge or a field can pass between them through so thin a slab. The work may then depend on its thickness. The wider slab's relaxation reaches its held middle, whose bonds changed by up to 3.4% and whose forces reach 0.9 eV/Å. So a thicker slab may give a lower work.", "r2SCAN": 2.43, "PBEsol": 2.13, "r2SCAN+rVV10": 2.93, "HSE06": 2.13}], "agreement": {"margin": 0.03, "all methods": {"on_each_member's_sign": {"agree": 5, "disagree": 0}, "on_each_pair's_order": {"agree": 9, "disagree": 1}}, "PBEsol against r2SCAN": {"on_each_member's_sign": {"agree": 5, "disagree": 0}, "on_each_pair's_order": {"agree": 9, "disagree": 1}, "mean_difference": -0.248, "mean_absolute_difference_as_percent_of_the_mean_size": 11.9, "mean_absolute_difference_in_changes_between_members_as_percent_of_their_mean_size": 8.6}, "r2SCAN+rVV10 against r2SCAN": {"on_each_member's_sign": {"agree": 5, "disagree": 0}, "on_each_pair's_order": {"agree": 10, "disagree": 0}, "mean_difference": 0.476, "mean_absolute_difference_as_percent_of_the_mean_size": 22.8, "mean_absolute_difference_in_changes_between_members_as_percent_of_their_mean_size": 3.2}, "HSE06 against r2SCAN": {"on_each_member's_sign": {"agree": 4, "disagree": 0}, "on_each_pair's_order": {"agree": 6, "disagree": 0}, "mean_difference": -0.278, "mean_absolute_difference_as_percent_of_the_mean_size": 12.6, "mean_absolute_difference_in_changes_between_members_as_percent_of_their_mean_size": 6.3}}}, {"quantity": "the rigid work of separation, in J/m²", "methods_and_checks": ["The work of separation is the energy to part the crystal at a cut, per unit area, and so is the sum of the two new faces' energies. The rigid one moves the two sides apart with no atom relaxed, and the traction is its slope with the opening. r²SCAN relaxed a member in VASP 6.6.1 (a patched build), and any other functional is a single point on its structures, strained to its own lattice but for HSE06 and r²SCAN+rVV10. On the cases calculated so far, the main method missed its check against published measurements, most of them taken from abstracts or at second hand: Griffith's toughness was off by 31% (0.18 MPa√m) at the median of 37 measured planes of brittle crystals, and too low in 25, and the order was right in 92% of the pairs whose measurements differ by over 30%. The plane of lowest toughness was one that is seen to cleave most readily in 36 of 47 crystals."], "members": [{"member": "(1 0 0)", "r2SCAN": 3.54, "PBEsol": 3.24, "r2SCAN+rVV10": 4.0}, {"member": "(1 1 0)", "note": "The clean slab's relaxation reaches its held middle, whose bonds changed by up to 5.4% and whose forces reach 0.7 eV/Å. So a thicker slab may give a lower work.", "r2SCAN": 3.33, "PBEsol": 3.04, "r2SCAN+rVV10": 3.75}, {"member": "(0 0 1)", "note": "The narrow slab's relaxation reaches its held middle, whose bonds changed by up to 3.1% and whose forces reach 1.7 eV/Å. So a thicker slab may give a lower work. The wider slab's relaxation reaches its held middle, whose bonds changed by up to 2.3% and whose forces reach 0.9 eV/Å. So a thicker slab may give a lower work.", "r2SCAN": 5.48, "PBEsol": 5.13, "r2SCAN+rVV10": 5.9}, {"member": "(1 0 1)", "note": "The wider slab's relaxation reaches its held middle, whose bonds changed by up to 2.2% and whose forces reach 0.7 eV/Å. So a thicker slab may give a lower work. HSE06 gave no result in the wider cell. Its run crashed, or ran out of time or memory.", "r2SCAN": 3.94, "PBEsol": 3.65, "r2SCAN+rVV10": 4.38}, {"member": "(1 1 1)", "note": "The narrow slab's relaxation reaches its held middle, whose bonds changed by up to 5.0% and whose forces reach 1.2 eV/Å. So a thicker slab may give a lower work. Even in the plane's own cell, the clean faces are a reconstruction that the search found, and which may need heat to form. Relaxed as they were cut, their work without spin is 0.30 J/m², or 12%, higher. The cut's two faces differ, and charge or a field can pass between them through so thin a slab. The work may then depend on its thickness. The wider slab's relaxation reaches its held middle, whose bonds changed by up to 3.4% and whose forces reach 0.9 eV/Å. So a thicker slab may give a lower work.", "r2SCAN": 6.25, "PBEsol": 5.8, "r2SCAN+rVV10": 6.71}], "agreement": {"margin": 0.03, "all methods": {"on_each_member's_sign": {"agree": 5, "disagree": 0}, "on_each_pair's_order": {"agree": 10, "disagree": 0}}, "PBEsol against r2SCAN": {"on_each_member's_sign": {"agree": 5, "disagree": 0}, "on_each_pair's_order": {"agree": 10, "disagree": 0}, "mean_difference": -0.336, "mean_absolute_difference_as_percent_of_the_mean_size": 7.5, "mean_absolute_difference_in_changes_between_members_as_percent_of_their_mean_size": 4.9}, "r2SCAN+rVV10 against r2SCAN": {"on_each_member's_sign": {"agree": 5, "disagree": 0}, "on_each_pair's_order": {"agree": 10, "disagree": 0}, "mean_difference": 0.44, "mean_absolute_difference_as_percent_of_the_mean_size": 9.8, "mean_absolute_difference_in_changes_between_members_as_percent_of_their_mean_size": 1.5}}}, {"quantity": "the peak of the rigid traction, in GPa", "methods_and_checks": ["The work of separation is the energy to part the crystal at a cut, per unit area, and so is the sum of the two new faces' energies. The rigid one moves the two sides apart with no atom relaxed, and the traction is its slope with the opening. r²SCAN relaxed a member in VASP 6.6.1 (a patched build), and any other functional is a single point on its structures, strained to its own lattice but for HSE06 and r²SCAN+rVV10. On the cases calculated so far, the main method missed its check against published measurements, most of them taken from abstracts or at second hand: Griffith's toughness was off by 31% (0.18 MPa√m) at the median of 37 measured planes of brittle crystals, and too low in 25, and the order was right in 92% of the pairs whose measurements differ by over 30%. The plane of lowest toughness was one that is seen to cleave most readily in 36 of 47 crystals."], "members": [{"member": "(1 0 0)", "r2SCAN": 27.1, "PBEsol": 25.7, "r2SCAN+rVV10": 28.6}, {"member": "(1 1 0)", "note": "The clean slab's relaxation reaches its held middle, whose bonds changed by up to 5.4% and whose forces reach 0.7 eV/Å. So a thicker slab may give a lower work.", "r2SCAN": 26.0, "PBEsol": 24.7, "r2SCAN+rVV10": 27.6}, {"member": "(0 0 1)", "note": "The narrow slab's relaxation reaches its held middle, whose bonds changed by up to 3.1% and whose forces reach 1.7 eV/Å. So a thicker slab may give a lower work. The wider slab's relaxation reaches its held middle, whose bonds changed by up to 2.3% and whose forces reach 0.9 eV/Å. So a thicker slab may give a lower work.", "r2SCAN": 40.4, "PBEsol": 38.8, "r2SCAN+rVV10": 41.8}, {"member": "(1 0 1)", "note": "The wider slab's relaxation reaches its held middle, whose bonds changed by up to 2.2% and whose forces reach 0.7 eV/Å. So a thicker slab may give a lower work. HSE06 gave no result in the wider cell. Its run crashed, or ran out of time or memory.", "r2SCAN": 33.7, "PBEsol": 32.4, "r2SCAN+rVV10": 35.2}, {"member": "(1 1 1)", "note": "The narrow slab's relaxation reaches its held middle, whose bonds changed by up to 5.0% and whose forces reach 1.2 eV/Å. So a thicker slab may give a lower work. Even in the plane's own cell, the clean faces are a reconstruction that the search found, and which may need heat to form. Relaxed as they were cut, their work without spin is 0.30 J/m², or 12%, higher. The cut's two faces differ, and charge or a field can pass between them through so thin a slab. The work may then depend on its thickness. The wider slab's relaxation reaches its held middle, whose bonds changed by up to 3.4% and whose forces reach 0.9 eV/Å. So a thicker slab may give a lower work.", "r2SCAN": 40.4, "PBEsol": 38.4, "r2SCAN+rVV10": 41.9}], "agreement": {"margin": 0.3, "all methods": {"on_each_member's_sign": {"agree": 5, "disagree": 0}, "on_each_pair's_order": {"agree": 9, "disagree": 0, "too_close_to_tell": 1}}, "PBEsol against r2SCAN": {"on_each_member's_sign": {"agree": 5, "disagree": 0}, "on_each_pair's_order": {"agree": 9, "disagree": 0, "too_close_to_tell": 1}, "mean_difference": -1.52, "mean_absolute_difference_as_percent_of_the_mean_size": 4.5, "mean_absolute_difference_in_changes_between_members_as_percent_of_their_mean_size": 4.0}, "r2SCAN+rVV10 against r2SCAN": {"on_each_member's_sign": {"agree": 5, "disagree": 0}, "on_each_pair's_order": {"agree": 9, "disagree": 0, "too_close_to_tell": 1}, "mean_difference": 1.5, "mean_absolute_difference_as_percent_of_the_mean_size": 4.5, "mean_absolute_difference_in_changes_between_members_as_percent_of_their_mean_size": 1.0}}}, {"quantity": "Griffith's toughness at its least, in MPa√m", "methods_and_checks": ["The work of separation is the energy to part the crystal at a cut, per unit area, and so is the sum of the two new faces' energies. The rigid one moves the two sides apart with no atom relaxed, and the traction is its slope with the opening. r²SCAN relaxed a member in VASP 6.6.1 (a patched build), and any other functional is a single point on its structures, strained to its own lattice but for HSE06 and r²SCAN+rVV10. On the cases calculated so far, the main method missed its check against published measurements, most of them taken from abstracts or at second hand: Griffith's toughness was off by 31% (0.18 MPa√m) at the median of 37 measured planes of brittle crystals, and too low in 25, and the order was right in 92% of the pairs whose measurements differ by over 30%. The plane of lowest toughness was one that is seen to cleave most readily in 36 of 47 crystals."], "members": [{"member": "(1 0 0)", "r2SCAN": 0.72}, {"member": "(1 1 0)", "note": "The clean slab's relaxation reaches its held middle, whose bonds changed by up to 5.4% and whose forces reach 0.7 eV/Å. So a thicker slab may give a lower work.", "r2SCAN": 0.66}, {"member": "(0 0 1)", "note": "The narrow slab's relaxation reaches its held middle, whose bonds changed by up to 3.1% and whose forces reach 1.7 eV/Å. So a thicker slab may give a lower work. The wider slab's relaxation reaches its held middle, whose bonds changed by up to 2.3% and whose forces reach 0.9 eV/Å. So a thicker slab may give a lower work.", "r2SCAN": 1.07}, {"member": "(1 0 1)", "note": "The wider slab's relaxation reaches its held middle, whose bonds changed by up to 2.2% and whose forces reach 0.7 eV/Å. So a thicker slab may give a lower work. HSE06 gave no result in the wider cell. Its run crashed, or ran out of time or memory.", "r2SCAN": 0.75}, {"member": "(1 1 1)", "note": "The narrow slab's relaxation reaches its held middle, whose bonds changed by up to 5.0% and whose forces reach 1.2 eV/Å. So a thicker slab may give a lower work. Even in the plane's own cell, the clean faces are a reconstruction that the search found, and which may need heat to form. Relaxed as they were cut, their work without spin is 0.30 J/m², or 12%, higher. The cut's two faces differ, and charge or a field can pass between them through so thin a slab. The work may then depend on its thickness. The wider slab's relaxation reaches its held middle, whose bonds changed by up to 3.4% and whose forces reach 0.9 eV/Å. So a thicker slab may give a lower work.", "r2SCAN": 0.89}]}]}